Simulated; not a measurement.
{"formula": "Sc2Ir12P7", "space_group": "P-6", "property": "plasma frequency and Fermi velocity", "method": {"name": "r²SCAN", "program": "The DFT code and BoltzTraP2 26.3.1", "known_error": "In our tests on 28 metals, its plasma frequencies missed the measured ones by 13% in the median and were mostly too high, most of all in the magnets Fe and FeSn, at 1.7 and 2.6 times the measured."}, "notes": ["BoltzTraP2 interpolated the bands from 1525 irreducible k-points. The sums over the Fermi surface are at 300 K, without spin–orbit coupling. The plasma frequency is Drude's, unscreened. All electrons are taken to have one mean free path λ, which isn't calculated. Correlations that make electrons heavier are left out."], "structure": {"cell": {"a": 9.614, "c": 3.818}, "sites": [["Sc", "1a", 0, 0, 0], ["Sc", "1d", "1/3", "2/3", 0.5], ["Ir", "3j", 0.1292, 0.4063, 0], ["Ir", "3j", 0.4, 0.2269, 0], ["Ir", "3k", 0.0487, 0.7956, 0.5], ["Ir", "3k", 0.5066, 0.0568, 0.5], ["P", "1e", "2/3", "1/3", 0], ["P", "3j", 0.0784, 0.6134, 0], ["P", "3k", 0.2584, 0.0487, 0.5]], "relaxed_in": "r²SCAN", "starting_structure": "a guess, made by putting other elements into another crystal's structure, and relaxing or resizing it with learned potentials"}, "values": {"plasma_frequency_eV": 2.08, "rms_fermi_velocity_1e5_m_per_s": 2.36, "resistivity_times_mean_free_path_1e-16_ohm_m2": 30.7, "lowest_plasma_frequency_eV": 1.74, "highest_plasma_frequency_eV": 2.64, "resistivity_times_mean_free_path_along_best_axis_1e-16_ohm_m2": 18.1, "resistivity_times_mean_free_path_along_worst_axis_1e-16_ohm_m2": 47.1}, "ground_state": {"method": "r²SCAN", "program": "dft", "energy_above_hull_meV_per_atom": 60, "magnetic_order": "none"}, "notes_on_the_results": {"notes": ["The plasma frequency is 1.74 eV in the ab plane and 2.64 along c, with a root mean square of 2.08. On their own k-mesh, these sums have 0.43 states per eV and atom at the Fermi level.", "The resistivity times λ is 47.1 × 10⁻¹⁶ Ω m² in the ab plane and 18.1 along c, with a harmonic mean of 30.7."]}, "run_times": {"this_property": ["r²SCAN single point with band energies, 10 runs (21 atoms, 160 k-points): from 19 s (bands at 35 k-points) to 6.1 min (bands at 762 k-points) on 16 vCPUs, summing to 21 min.", "BoltzTraP2, band interpolation and Boltzmann transport, 5 runs (21 atoms): from 3 s (6 bands, 35 irreducible k-points) to 15 s (7 bands, 1,525 irreducible k-points) on 4 vCPUs (AMD EPYC), summing to 31 s.", "Together these used 5.5 vCPU-hours."]}}